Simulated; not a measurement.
{"formula": "CuPt2F12", "space_group": "P-1", "property": "Bader charges", "method": {"name": "r²SCAN+U+rVV10 (U = 3 eV on Cu), with Bader's analysis of the density", "program": "our DFT code", "known_error": "In our tests on over 100 crystals, our DFT code's and VASP's mean charges of an element differed by 0.01 e in the median, and by about 0.3 e at most, in perchlorates, where our DFT code's match a calculation with all the electrons."}, "notes": ["Sites are numbered by element in the order of the structure's list, and are given only where an element's atoms differ by 0.05 e or more.", "A Bader charge is not an oxidation state: in a salt it's usually smaller, and in an alloy it also counts how the atoms share the space.", "Our own script averages the atoms' charges, and gives any maximum of the density on a bond between two like atoms of a non-metal or metalloid to those atoms.", "Electrons between the atoms, as in an electride, count as an atom's unless the density has a maximum there.", "The values leave out spin–orbit coupling.", "The remaining notes are on the crystal's structure and ground state.", "The ground state's two gaps alone don't show whether spin–orbit coupling has inverted the bands.", "The magnetic orders were compared without spin–orbit coupling, which is strong on Pt, and can change which is lowest.", "r²SCAN+U+rVV10 can choose the wrong magnetic order, or give one to a crystal that really has none."], "caution": "The crystal's structure or ground state is in some doubt; see the notes after the results.", "values": {"mean_charges_e": {"Cu": 1.53, "Pt": 2.28, "F": -0.51}, "charges_of_unlike_sites_e": {"F1": -0.41, "F2": -0.58, "F3": -0.6, "F4": -0.46, "F5": -0.58, "F6": -0.42}, "mean_basin_volumes_Å3": {"Cu": 8.4, "Pt": 11.2, "F": 12.7}}, "structure": {"cell": {"a": 4.907, "b": 5.321, "c": 8.254, "alpha": 73.32, "beta": 88.53, "gamma": 63.31}, "sites": [["Cu", "1a", 0, 0, 0], ["Pt", "2i", 0.249, 0.5008, 0.7458], ["F", "2i", 0.0286, 0.2625, 0.4493], ["F", "2i", 0.0307, 0.2564, 0.1273], ["F", "2i", 0.0429, 0.2453, 0.795], ["F", "2i", 0.4437, 0.7425, 0.7001], ["F", "2i", 0.4777, 0.7391, 0.0459], ["F", "2i", 0.4773, 0.7444, 0.3675]], "relaxed_in": "r²SCAN+U+rVV10 (U = 3 eV on Cu)", "starting_structure": "a guess, made by putting other elements into another crystal's structure, and relaxing or resizing it with learned potentials"}, "ground_state": {"method": "r²SCAN+U+rVV10", "program": "our DFT code", "energy_above_hull_meV_per_atom": 6, "magnetic_order": "ferromagnetic"}, "notes_on_the_results": {"notes": ["The remaining notes are on the crystal's structure and ground state.", "The ground state's Fermi level lies about 0.3 eV below a gap of about 1.6 eV, with 2 holes between them for every 15 atoms.", "The crystal comes out as a metal with its U, which suits insulators: a U favours moments, and an order of charges or orbitals that would open a gap can be missed."]}, "run_times": {"this_property": ["Our DFT code, r²SCAN+U+rVV10 single point with Bader charges (15 atoms, 600 k-points, spin-polarised): 1.8 min on 16 vCPUs (AMD EPYC)."]}}